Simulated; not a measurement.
{"formula": "MgTa3Ru4", "space_group": "I4/mmm", "property": "plasma frequency and Fermi velocity", "method": {"name": "r²SCAN", "program": "The DFT code and BoltzTraP2 26.3.1", "known_error": "In our tests on 28 metals, its plasma frequencies missed the measured ones by 13% in the median and were mostly too high, most of all in the magnets Fe and FeSn, at 1.7 and 2.6 times the measured."}, "notes": ["BoltzTraP2 interpolated the bands from 387 irreducible k-points. The sums over the Fermi surface are at 300 K, without spin–orbit coupling. The plasma frequency is Drude's, unscreened. All electrons are taken to have one mean free path λ, which isn't calculated. Correlations that make electrons heavier are left out."], "caution": "The crystal's structure or ground state is in some doubt; see the notes after the results.", "structure": {"cell": {"a": 4.427, "c": 12.519}, "sites": [["Mg", "2a", 0, 0, 0], ["Ta", "2b", 0, 0, 0.5], ["Ta", "4e", 0, 0, 0.2474], ["Ru", "8g", 0, 0.5, 0.1254]], "relaxed_in": "r²SCAN", "starting_structure": "a guess, made by putting other elements into another crystal's structure, and relaxing or resizing it with learned potentials"}, "values": {"plasma_frequency_eV": 3.34, "rms_fermi_velocity_1e5_m_per_s": 3.76, "resistivity_times_mean_free_path_1e-16_ohm_m2": 18.7, "lowest_plasma_frequency_eV": 2.31, "highest_plasma_frequency_eV": 3.75, "resistivity_times_mean_free_path_along_best_axis_1e-16_ohm_m2": 15.4, "resistivity_times_mean_free_path_along_worst_axis_1e-16_ohm_m2": 32.5}, "ground_state": {"method": "r²SCAN", "program": "dft", "energy_above_hull_meV_per_atom": 0, "magnetic_order": "none"}, "notes_on_the_results": {"notes": ["The plasma frequency is 3.75 eV in the ab plane and 2.31 along c, with a root mean square of 3.34. On their own k-mesh, these sums have 0.46 states per eV and atom at the Fermi level.", "The resistivity times λ is 15.4 × 10⁻¹⁶ Ω m² in the ab plane and 32.5 along c, with a harmonic mean of 18.7.", "The remaining notes are on the crystal's structure and ground state.", "Learned potentials relaxed some other structures of this formula and put them higher, and DFT didn't calculate them, so one may still be lower."]}, "run_times": {"this_property": ["r²SCAN single point with band energies, 2 runs (8 atoms, 400 k-points): 19 s (bands at 161 k-points) and 20 s (bands at 65 k-points) on 4 vCPUs (AMD EPYC).", "r²SCAN single point with band energies, 3 runs (8 atoms, 400 k-points): from 13 s (bands at 320 k-points) to 17 s (bands at 387 k-points) on 16 vCPUs (AMD EPYC), summing to 44 s.", "BoltzTraP2, band interpolation and Boltzmann transport, 3 runs (8 atoms, 7 bands): from 9 s (65 irreducible k-points) to 11 s (387 irreducible k-points) on 4 vCPUs (AMD EPYC), summing to 30 s.", "Together these used 16 vCPU-minutes."]}}